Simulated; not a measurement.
{"material": "Fddd InOF(101) on F-43m TaRuSb(110)", "family": "junctions of semiconductors and insulators", "design": {"substrate": "TaRuSb", "film": "InOF", "fit": 1}, "method": "One abrupt interface between two stoichiometric slabs in vacuum, at 0 K, with the film strained to the substrate. Indices are on the axes of each space group's standard setting. Each crystal was relaxed beforehand in r²SCAN+rVV10 in VASP. The learned potential PET-MAD ranked its faces and endings, and with D3 chose the arrangement, and but for magnetic metals and some other magnets set the film's thinning and inner displacements and each slab's far face, which DFT holds as they are. r²SCAN+rVV10 in our DFT code (PAW, 480 eV, dipole correction) relaxed up to 6 Å on each side of the interface, and the same atoms of each slab alone, for up to three pairs of endings. The values are those of the pair with the highest work of separation less the cost of its two cuts, which is the potential's less what the bare slabs gain in DFT. Band edges are those of the unstrained bulk crystals in HSE06, plus any spin–orbit shift from r²SCAN in VASP, lined up by the atoms' potentials in each slab's middle, and followed to the interface along any field there.", "check_against_measurements": {"summary": "The valence offsets were compared with published measurements on 103 pairs, whatever face was measured, and the conduction offsets on 40, many of them derived from measured gaps. They were 0.91 and 0.93 eV off (root mean square). Half of the valence offsets were within 0.38 eV, but 19 missed by over 1 eV, and the worst by 3.9 eV. Sorted afterwards, those with a face that is said to be made neutral by a partly filled plane, or with a warning of a field, did no better than predicting no change, and those with a gap of over 6 eV were about 1.2 eV off. The work and the dipole are unchecked. About a fifth of the library was added after this comparison: most of its magnets, ordered alloys and semimetals, every crystal of over 24 atoms, and those with Pr, Nd or a noble gas.", "properties": {"valence offset": {"bar": "missed, with a mean error in a change of 0.92 eV, against a bar of 0.35 and 1.76 for predicting no change", "least_change_taken_as_resolved": "0.95 eV"}, "conduction offset": {"bar": "missed, with a mean error in a change of 0.70 eV, against a bar of 0.35 and 1.42 for predicting no change", "least_change_taken_as_resolved": "0.95 eV"}}}, "known_limit": "Our DFT code often warns that a k-mesh, which is shifted off Γ, lacks the crystal's symmetry. For 107 bulk crystals with that warning, the HSE06 gaps were within 0.1 eV of VASP's. Its effect on the slabs is untested.", "warnings": ["Nothing tests how far the two crystals would react in time, or whether this interface could be grown. Other faces, endings or oxygen contents can give very different values."], "caution": "Some of these results are doubtful; see the notes after them.", "substrate": {"formula": "TaRuSb", "space_group": "F-43m", "lattice_lengths_A": [6.141, 6.141, 6.141], "face": "(110)", "cells_in_the_ending": 1, "outer_planes_before_relaxing": "TaRuSb, TaRuSb at 2.2 Å", "on_the_relaxed_bare_face": "each element's outermost atom lies at a depth of 0.0 Å for Sb, 0.4 Å for Ru and 0.4 Å for Ta", "hse06_gap_eV": 1.25, "r2scan_rvv10_gap_without_spin_orbit_coupling_eV": 0.86, "spin_orbit_coupling_included": true, "bare_ionisation_energy_eV": 4.77, "bare_electron_affinity_eV": 3.52}, "film": {"formula": "InOF", "space_group": "Fddd", "lattice_lengths_A": [7.045, 8.39, 10.218], "face": "(101)", "cells_in_the_ending": 1, "outer_planes_before_relaxing": "F, O₂ at 0.7 Å, In₄F₂ at 1.5 Å, O₂ at 2.2 Å (the cut goes through a plane of F₂, and leaves it partly filled, with F)", "on_the_relaxed_bare_face": "each element's outermost atom lies at a depth of 0.0 Å for F, 0.6 Å for O and 1.2 Å for In", "note": "The lattice lengths are the unstrained crystal's, and the bare levels the strained film's.", "hse06_gap_eV": 3.14, "r2scan_rvv10_gap_without_spin_orbit_coupling_eV": 2.12, "spin_orbit_coupling_included": true, "bare_ionisation_energy_eV": 8.46, "bare_electron_affinity_eV": 5.32}, "fit": "1 cell of InOF(101) on 2 of TaRuSb(110), with [10-1] along [001], in 53.3 Å² and 150 atoms; the film is strained by +3.5% and −1.1% in the plane and −1.3% along its normal", "values": {"valence_offset_eV": -2.99, "conduction_offset_eV": -1.1, "work_of_separation_J_per_m2": 2.26, "shortest_distance_across_A": 1.9, "interface_dipole_eV": 0.7, "alignment": "staggered (type II), with the lower conduction edge in InOF and the higher valence edge in TaRuSb"}, "standard_errors": {"valence_offset_eV": 0.2, "conduction_offset_eV": 0.2, "interface_dipole_eV": 0.2}, "definitions": {"valence_offset_eV": "The film's valence edge less the substrate's.", "conduction_offset_eV": "The film's conduction edge less the substrate's.", "work_of_separation_J_per_m2": "The energy to part the interface into two relaxed slabs, with the film still strained.", "shortest_distance_across_A": "The shortest distance between an atom of the substrate and one of the film.", "interface_dipole_eV": "How far joining raises the film's levels against the substrate's, from where a common vacuum level puts them.", "standard_errors": "Rough allowances for tied endings, a field in a slab, charge in r²SCAN's bands or a semimetal's gap on the k-mesh. They aren't statistical, and leave out the method's own error."}, "search": ["the learned potential PET-MAD, with D3's dispersion, relaxed 32 placings, and has a work of separation of 2.47 J/m² for this one", "TaRuSb ends, before relaxing and in one cell of its face, in TaRuSb, TaRuSb at 2.2 Å", "InOF ends, before relaxing and in one cell of its face, in F, O₂ at 0.7 Å, In₄F₂ at 1.5 Å, O₂ at 2.2 Å (the cut goes through a plane of F₂, and leaves it partly filled, with F)"], "other_endings": [], "bonding": "shortest distance across 1.90 Å (O–Ta, the film's atom first); contacts within 1.17 times their covalent radii and 0.7 Å of both atoms' shortest: O–Ta 1.9 per nm² at 1.90 Å, F–Ta 3.8 per nm² at 2.05–2.12 Å, O–Ru 1.9 per nm² at 2.20 Å, F–Ru 1.9 per nm² at 2.34 Å, In–Ru 1.9 per nm² at 2.66 Å, In–Sb 3.8 per nm² at 2.84–2.87 Å", "structure": {"cell_A": [[0.0, 6.141, 0.0], [-8.684, 0.0, 0.0], [0.0, 0.0, 57.6]], "symbols": "Ta Ru Sb Ta Ru Sb Ta Ru Sb Ta Ru Sb Ta Ru Sb Ta Ru Sb Ta Ru Sb Ta Ru Sb Ta Ru Sb Ta Ru Sb Ta Ru Sb Ta Ru Sb Ta Ru Sb Ta Ru Sb Ta Ru Sb Ta Ru Sb Ta Ru Sb Ta Ru Sb Ta Ru Sb Ta Ru Sb Ta Ru Sb Ta Ru Sb F O O In In In In F F O O F F O O In In In In F F O O F F O O In In In In F F O O F F O O In In In In F F O O F F O O In In In In F F O O F F O O In In In In F F O O F F O O In In In In F F O O F", "substrate_atoms": 66, "positions_from_the_learned_potential_A": [[-4.34, 6.14, 7.61], [-2.17, 4.65, 7.61], [-4.34, 2.97, 7.29], [-2.17, 3.09, 9.58], [-4.34, 1.5, 9.65], [-2.17, 0.02, 9.7], [-4.34, 6.13, 11.84], [-2.17, 4.61, 11.82], [-4.34, 3.07, 11.79], [-2.17, 3.07, 13.97], [-4.34, 1.54, 13.97], [-2.17, 0.0, 13.97], [-4.34, 0.0, 16.14], [-2.17, 4.61, 16.14], [-4.34, 3.07, 16.14], [-2.17, 3.07, 18.32], [-4.34, 1.54, 18.32], [-2.17, 0.0, 18.32], [-4.34, 0.0, 20.49], [-2.17, 4.61, 20.49], [-4.34, 3.07, 20.49], [-2.17, 3.07, 22.66], [-4.34, 1.54, 22.66], [-2.17, 0.0, 22.66], [-4.33, 6.14, 24.82], [-2.17, 4.61, 24.81], [-4.33, 3.07, 24.83], [-2.15, 3.07, 27.03], [-4.35, 1.52, 27.0], [-2.18, 6.14, 26.99], [-4.44, 0.05, 29.19], [-2.13, 4.53, 29.03], [-4.43, 3.16, 29.08], [-8.68, 6.14, 7.61], [-6.51, 4.65, 7.61], [-8.68, 2.97, 7.29], [-6.51, 3.09, 9.58], [-0.0, 1.5, 9.65], [-6.51, 0.02, 9.7], [-8.68, 6.13, 11.84], [-6.51, 4.61, 11.82], [-8.68, 3.07, 11.79], [-6.51, 3.07, 13.97], [0.0, 1.54, 13.97], [-6.51, 0.0, 13.97], [-8.68, 0.0, 16.14], [-6.51, 4.61, 16.14], [-8.68, 3.07, 16.14], [-6.51, 3.07, 18.32], [-8.68, 1.54, 18.32], [-6.51, 0.0, 18.32], [-8.68, 0.0, 20.49], [-6.51, 4.61, 20.49], [-8.68, 3.07, 20.49], [-6.51, 3.07, 22.66], [-8.68, 1.54, 22.66], [-6.51, 0.0, 22.66], [-0.01, 0.0, 24.82], [-6.51, 4.59, 24.8], [-0.01, 3.08, 24.81], [-6.52, 3.09, 26.95], [-0.01, 1.54, 26.97], [-6.52, 0.05, 26.91], [-8.67, 6.04, 29.13], [-6.5, 4.77, 29.05], [-8.54, 3.06, 29.14], [-3.08, 3.76, 50.31], [-8.66, 3.79, 49.72], [-2.18, 0.83, 49.66], [-6.97, 4.75, 48.95], [-3.76, 2.08, 49.08], [-1.76, 4.98, 49.09], [-0.48, 1.94, 48.83], [-5.54, 3.17, 49.32], [-5.65, 0.13, 49.4], [-2.08, 3.1, 48.06], [-8.61, 6.12, 48.26], [-7.5, 2.47, 47.53], [-3.37, 5.39, 47.64], [-4.33, 1.87, 46.99], [-6.44, 4.9, 46.9], [-2.58, 3.01, 46.08], [-8.19, 6.05, 46.14], [-6.01, 2.98, 46.07], [-4.72, 6.06, 46.15], [-1.02, 1.46, 46.14], [-1.07, 4.6, 46.02], [-6.45, 1.02, 45.35], [-4.3, 4.11, 45.33], [-3.22, 0.47, 44.68], [-7.55, 3.54, 44.68], [-8.64, 6.04, 44.03], [-2.13, 2.97, 44.03], [-6.9, 1.02, 43.26], [-3.86, 4.11, 43.26], [-1.69, 1.03, 43.25], [-0.39, 4.09, 43.26], [-5.39, 5.63, 43.25], [-5.38, 2.56, 43.24], [-2.11, 5.22, 42.48], [-8.64, 2.15, 42.48], [-7.56, 4.63, 41.82], [-3.2, 1.57, 41.82], [-4.3, 4.06, 41.17], [-6.47, 0.99, 41.16], [-2.56, 5.18, 40.39], [-8.2, 2.13, 40.39], [-6.03, 5.19, 40.39], [-4.73, 2.11, 40.4], [-1.04, 3.65, 40.38], [-1.04, 0.58, 40.38], [-6.46, 3.24, 39.62], [-4.29, 0.17, 39.62], [-3.22, 2.66, 38.96], [-7.55, 5.73, 38.96], [-8.64, 2.09, 38.31], [-2.13, 5.15, 38.3], [-6.9, 3.2, 37.53], [-3.86, 0.15, 37.53], [-1.69, 3.21, 37.53], [-0.39, 0.13, 37.54], [-5.39, 1.67, 37.52], [-5.38, 4.75, 37.52], [-2.11, 1.26, 36.76], [-8.64, 4.33, 36.76], [-7.56, 0.68, 36.09], [-3.2, 3.75, 36.1], [-4.31, 0.13, 35.44], [-6.5, 3.18, 35.41], [-2.61, 1.38, 34.76], [-8.16, 4.39, 34.71], [-6.06, 1.24, 34.64], [-4.78, 4.33, 34.77], [-1.24, 5.75, 34.47], [-1.04, 2.86, 34.64], [-6.4, 5.46, 33.78], [-4.3, 2.39, 33.94], [-3.61, 4.89, 33.01], [-7.72, 1.57, 33.21], [-8.58, 4.3, 32.63], [-2.16, 1.34, 32.66], [-6.76, 5.11, 31.67], [-3.84, 2.57, 31.87], [-1.68, 5.46, 32.23], [-0.46, 2.4, 31.88], [-5.86, 3.21, 32.17], [-5.03, 0.78, 31.08], [-2.15, 3.71, 31.13], [-0.23, 0.41, 30.92], [-2.82, 0.3, 30.4]], "relaxed_positions_A": [[-4.34, 6.14, 7.61], [-2.17, 4.65, 7.61], [-4.34, 2.97, 7.29], [-2.17, 3.09, 9.58], [-4.34, 1.5, 9.65], [-2.17, 0.02, 9.7], [-4.34, 6.13, 11.84], [-2.17, 4.61, 11.82], [-4.34, 3.07, 11.79], [-2.17, 3.07, 13.97], [-4.34, 1.54, 13.97], [-2.17, 0.0, 13.97], [-4.34, 0.0, 16.14], [-2.17, 4.61, 16.14], [-4.34, 3.07, 16.14], [-2.17, 3.07, 18.32], [-4.34, 1.54, 18.32], [-2.17, 0.0, 18.32], [-4.34, 0.0, 20.49], [-2.17, 4.61, 20.49], [-4.34, 3.07, 20.49], [-2.17, 3.07, 22.66], [-4.34, 1.54, 22.66], [-2.17, 0.0, 22.66], [-4.33, 6.14, 24.83], [-2.17, 4.61, 24.82], [-4.33, 3.06, 24.84], [-2.15, 3.07, 27.07], [-4.34, 1.53, 27.06], [-2.18, 6.12, 27.0], [-4.45, 0.05, 29.22], [-2.12, 4.52, 29.11], [-4.43, 3.19, 29.13], [-8.68, 6.14, 7.61], [-6.51, 4.65, 7.61], [-8.68, 2.97, 7.29], [-6.51, 3.09, 9.58], [-0.0, 1.5, 9.65], [-6.51, 0.02, 9.7], [-8.68, 6.13, 11.84], [-6.51, 4.61, 11.82], [-8.68, 3.07, 11.79], [-6.51, 3.07, 13.97], [0.0, 1.54, 13.97], [-6.51, 0.0, 13.97], [-8.68, 0.0, 16.14], [-6.51, 4.61, 16.14], [-8.68, 3.07, 16.14], [-6.51, 3.07, 18.32], [-8.68, 1.54, 18.32], [-6.51, 0.0, 18.32], [-8.68, 0.0, 20.49], [-6.51, 4.61, 20.49], [-8.68, 3.07, 20.49], [-6.51, 3.07, 22.66], [-8.68, 1.54, 22.66], [-6.51, 0.0, 22.66], [-0.01, 0.01, 24.83], [-6.51, 4.6, 24.8], [-0.01, 3.07, 24.82], [-6.52, 3.1, 26.97], [-0.02, 1.54, 27.0], [-6.52, 0.05, 26.91], [-8.65, 6.04, 29.16], [-6.51, 4.77, 29.04], [-8.55, 3.09, 29.14], [-3.08, 3.8, 50.34], [-8.66, 3.84, 49.75], [-2.18, 0.88, 49.69], [-6.98, 4.79, 48.98], [-3.76, 2.12, 49.11], [-1.76, 5.02, 49.12], [-0.49, 1.99, 48.86], [-5.55, 3.21, 49.35], [-5.65, 0.17, 49.43], [-2.09, 3.15, 48.09], [-8.62, 6.16, 48.29], [-7.51, 2.51, 47.56], [-3.38, 5.44, 47.66], [-4.33, 1.92, 47.02], [-6.45, 4.95, 46.93], [-2.58, 3.06, 46.11], [-8.2, 6.1, 46.17], [-6.02, 3.02, 46.1], [-4.72, 6.11, 46.18], [-1.02, 1.51, 46.17], [-1.07, 4.64, 46.05], [-6.46, 1.07, 45.38], [-4.31, 4.16, 45.36], [-3.22, 0.52, 44.71], [-7.55, 3.59, 44.71], [-8.64, 6.09, 44.06], [-2.14, 3.02, 44.06], [-6.9, 1.07, 43.29], [-3.86, 4.15, 43.29], [-1.69, 1.07, 43.28], [-0.39, 4.14, 43.29], [-5.39, 5.67, 43.28], [-5.38, 2.61, 43.27], [-2.12, 5.26, 42.51], [-8.64, 2.19, 42.51], [-7.56, 4.68, 41.85], [-3.21, 1.61, 41.85], [-4.3, 4.11, 41.2], [-6.48, 1.04, 41.19], [-2.56, 5.23, 40.42], [-8.21, 2.18, 40.42], [-6.04, 5.24, 40.42], [-4.73, 2.16, 40.43], [-1.05, 3.69, 40.41], [-1.04, 0.63, 40.41], [-6.46, 3.29, 39.65], [-4.3, 0.22, 39.65], [-3.22, 2.7, 38.99], [-7.55, 5.77, 38.99], [-8.64, 2.13, 38.34], [-2.14, 5.2, 38.33], [-6.9, 3.25, 37.56], [-3.86, 0.2, 37.56], [-1.69, 3.26, 37.56], [-0.39, 0.18, 37.57], [-5.39, 1.72, 37.55], [-5.38, 4.79, 37.55], [-2.12, 1.31, 36.79], [-8.64, 4.38, 36.79], [-7.56, 0.72, 36.12], [-3.21, 3.8, 36.13], [-4.32, 0.17, 35.49], [-6.5, 3.22, 35.46], [-2.6, 1.39, 34.76], [-8.16, 4.4, 34.72], [-6.08, 1.3, 34.61], [-4.79, 4.37, 34.76], [-1.27, 5.76, 34.55], [-1.04, 2.87, 34.79], [-6.41, 5.5, 33.82], [-4.29, 2.43, 33.98], [-3.61, 4.95, 33.06], [-7.8, 1.6, 33.31], [-8.61, 4.31, 32.69], [-2.15, 1.36, 32.69], [-6.77, 5.09, 31.67], [-3.86, 2.57, 31.87], [-1.67, 5.48, 32.25], [-0.45, 2.41, 31.84], [-5.93, 3.18, 32.28], [-5.03, 0.78, 31.13], [-2.16, 3.74, 31.16], [-0.2, 0.38, 30.98], [-2.78, 0.23, 30.39]], "largest_force_eV_per_A": 0.049}, "notes_on_the_results": {"warnings": ["Alone, the slab of TaRuSb has states deep in its gap, as a face that isn't fully reconstructed does. Its bare levels, the dipole and the work may therefore be far from a real surface's, and so may the line-up where the crystals hardly bond.", "The slab of InOF carries a field, by which its levels are put 0.13 eV lower at the interface than in its middle. The values are less sure for that.", "InOF's bare levels, and so the dipole, are those of its partly filled plane, and may be far from a real surface's. So may the line-up, where the crystals hardly bond.", "In r²SCAN's narrower gaps the two crystals' bands overlap, so charge that passes between them may make the offsets too small."]}, "run_times": ["structure search with the learned potential PET-MAD and D3 (150 atoms): 433 s on 16 vCPUs (AMD EPYC).", "r²SCAN+rVV10 potentials and edges of a bulk crystal in our DFT code, 2 runs (3 to 12 atoms): 5 to 18 s each on 16 vCPUs (AMD EPYC).", "HSE06 band edges of a bulk crystal in our DFT code, 2 runs (3 to 12 atoms): 8 to 10 s each on 16 vCPUs (AMD EPYC).", "r²SCAN+rVV10 relaxation of a slab in our DFT code, 3 runs (66 to 150 atoms): 74 to 1,389 s each on 16 vCPUs (Intel Xeon).", "r²SCAN+rVV10 single point of a slab in our DFT code, 3 runs (66 to 150 atoms): 99 to 291 s each on 16 vCPUs (Intel Xeon)."]}